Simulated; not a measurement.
{"series": "Adsorption of Ru(EtCp)2 on α-Al₂O₃(0001)", "what_changes": "how the surface is ended", "about": "These values are gathered from the members' own records, and the series may have further members that aren't given here. A pair of members is compared in the methods that have both. The methods disagree on it if two put it in opposite orders, each by more than any stated margin, and it's otherwise too close to tell if one is within that margin. Signs are counted likewise. A percentage is null where the mean size is within the margin. Agreement between methods doesn't show that they're right.", "quantities": [{"quantity": "adsorption energy, in eV", "methods_and_checks": ["Plane-wave PAW DFT, with one adsorbate in a periodic slab's cell. A learned potential proposed the poses, r²SCAN+rVV10 relaxed the best, and the other functionals took its lowest structure, which they relaxed again on metals and left as it was elsewhere, so another form may be lower in them. Each value is for the lowest structure found in which the adsorbate stays whole, counted from the clean slab and the free adsorbate, and is negative for binding. A member that reacted in every start, or in effect in its lowest structure, is missing. Reactions weren't searched for and no barrier was calculated, so a member with no remark on a lower product may be only metastable too. Members can also differ in their cell, as each one's coverage shows, and unlike surfaces in their slab's thickness and in how fully they're ended."], "members": [{"member": "bare α-Al₂O₃(0001)", "note": "0.7 per nm²; Ru bonded to the surface's Al at 2.96 Å; its class is unchecked against measurements", "r²SCAN+rVV10": -1.76, "rev-vdW-DF2": -1.49, "RPBE-D3": -1.68, "HSE06-D3": -2.02, "ωB97M-V": -1.84}, {"member": "fluorinated α-Al₂O₃(0001), with 15.3 bridging F per nm²", "note": "0.7 per nm²; no bond to the surface; its class is unchecked against measurements", "r²SCAN+rVV10": -0.62, "rev-vdW-DF2": -0.55, "RPBE-D3": -0.65, "HSE06-D3": -0.79, "ωB97M-V": -0.68}, {"member": "hydroxylated α-Al₂O₃(0001), with 15.3 bridging OH per nm²", "note": "0.7 per nm²; no bond to the surface; its class is unchecked against measurements", "r²SCAN+rVV10": -1.03, "rev-vdW-DF2": -0.89, "RPBE-D3": -1.07, "HSE06-D3": -1.15, "ωB97M-V": -1.13}], "agreement": {"margin": 0.05, "all methods": {"on_each_member's_sign": {"agree": 3, "disagree": 0}, "on_each_pair's_order": {"agree": 3, "disagree": 0}}, "rev-vdW-DF2 against r²SCAN+rVV10": {"on_each_member's_sign": {"agree": 3, "disagree": 0}, "on_each_pair's_order": {"agree": 3, "disagree": 0}, "mean_difference": 0.16, "mean_absolute_difference_as_percent_of_the_mean_size": 14.1, "mean_absolute_difference_in_changes_between_members_as_percent_of_their_mean_size": 17.5}, "RPBE-D3 against r²SCAN+rVV10": {"on_each_member's_sign": {"agree": 3, "disagree": 0}, "on_each_pair's_order": {"agree": 3, "disagree": 0}, "mean_difference": 0.00333, "mean_absolute_difference_as_percent_of_the_mean_size": 4.4, "mean_absolute_difference_in_changes_between_members_as_percent_of_their_mean_size": 10.5}, "HSE06-D3 against r²SCAN+rVV10": {"on_each_member's_sign": {"agree": 3, "disagree": 0}, "on_each_pair's_order": {"agree": 3, "disagree": 0}, "mean_difference": -0.183, "mean_absolute_difference_as_percent_of_the_mean_size": 16.1, "mean_absolute_difference_in_changes_between_members_as_percent_of_their_mean_size": 12.3}, "ωB97M-V against r²SCAN+rVV10": {"on_each_member's_sign": {"agree": 3, "disagree": 0}, "on_each_pair's_order": {"agree": 3, "disagree": 0}, "mean_difference": -0.08, "mean_absolute_difference_as_percent_of_the_mean_size": 7.0, "mean_absolute_difference_in_changes_between_members_as_percent_of_their_mean_size": 3.5}}}]}